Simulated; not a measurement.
{"title": "Ordered monolayers of R–SH (R = dodecyl) on bare Rh(111)", "method": "Plane-wave PAW DFT in VASP 6.6.1, at 0 K with no vibrations. rev-vdW-DF2 relaxed the structures, and r²SCAN+rVV10, optB88-vdW and BEEF-vdW are single points on those. The three vdW-DFs use VASP's recommended PAW datasets at 500 eV, and r²SCAN+rVV10 harder ones at 600 eV. The single points have real-space projectors, a dipole correction and on a metal a finer mesh of k-points than the relaxations. Smearing is Gaussian, of 0.15 eV on a metal and otherwise 0.03, and energies are extrapolated to none. At each density, rigid molecules with extended chains were packed from random starts, the learned potential PET-MAD-S with D3 relaxed and varied the best of those, and DFT relaxed the lowest few. The free molecule is the lowest of up to four conformers, with its chain extended.", "known_errors": "This kind of calculation missed our marks against measured monolayers, each of which was compared at its measured density, or else at the one with the lowest energy per molecule. For 33 layers the change of work function was off by 0.5 to 0.6 eV (69 to 87%, by the functional), mostly too negative, which is about as poor as guessing one value. Only 8 of those were measured from a clean face, and there rev-vdW-DF2 was off by 0.4 eV (56%). The tilts of 22 were off by 23° (109%), mostly too large. The thicknesses of 13 were off by 18%, and the densities of 18 by 19%, both mostly too small. The energies are unchecked. A second, harder search of 55 random layers found a packing over 0.1 eV lower for 3 of them, by up to 0.3 eV (16%). It moved their changes of work function, which depend strongly on the packing, by about 0.14 eV (12%) on average, and by up to 1.6 eV. Finer k-points moved 16 layers' energies by at most 0.02 eV (0.3% on average). The layer is a perfect crystal with at most three molecules in its cell, on a flat face. So small a cell can space the heads unevenly, which overstates a layer's crowding. A real layer has disordered chains, domains and pinholes, and may rebuild the face, as thiolates do on Cu, Ag and Au by binding adatoms. The search started from the stated form of the head, with acidic protons free to move, so another form may be lower. No barrier to forming the layer, or to its falling apart, was calculated. The energies leave out the entropy that a gas loses on binding, and any solvent, so they don't by themselves say which density forms. ", "face": {"name": "bare Rh(111)", "made": "The slab was cut from the bulk crystal, with 4 atomic layers. The lowest 2 are held at the bulk's places. It keeps the lattice constants of r²SCAN+rVV10, and was relaxed again in each layer's own cell.", "caveat": "In r²SCAN+rVV10 this slab is slightly lower with weak magnetic moments, which are probably an artefact of the functional."}, "molecule": {"formula": "C₁₂H₂₆S", "smiles": "SCCCCCCCCCCCC", "R": "dodecyl"}, "equation": "R–SH → RS* + ½ H₂", "notation": "* marks what is on the face, and a negative energy is downhill from the clean face and the gas. A tilt is from the face's normal, and the thickness runs from the clean face's highest atom to each molecule's highest, both other than H, and is averaged over the cell's molecules. The change of work function is that of the vacuum level over the face, against that under the slab.", "layers": [{"molecules_per_nm²": 5.36, "area_per_molecule_Å²": 18.6, "molecules_in_the_cell": 1, "k_points": "10×10", "energy_of_the_equation_per_molecule_eV": {"rev-vdW-DF2": -2.75, "r²SCAN+rVV10": -2.91, "optB88-vdW": -3.09, "BEEF-vdW": -2.3}, "energy_per_area_in_rev-vdW-DF2_eV_per_nm²": -14.8, "change_of_work_function_eV": {"rev-vdW-DF2": -2.02, "r²SCAN+rVV10": -1.97, "optB88-vdW": -1.96, "BEEF-vdW": -1.81}, "work_function_of_the_clean_slab_eV": {"rev-vdW-DF2": 5.46, "r²SCAN+rVV10": 5.25, "optB88-vdW": 5.47, "BEEF-vdW": 5.36}, "tilt_of_each_tail_degrees": [1], "thickness_Å": 17.3, "gauche_bonds_within_the_cell's_tails": 0, "each_molecule's_bonds_to_the_face_Å": ["S–Rh 2.29, S–Rh 2.29, S–Rh 2.78"], "packings_relaxed_with_the_potential": 52, "DFT's_other_packings_above_it_eV_per_molecule": [0.01, 0.01]}, {"molecules_per_nm²": 4.6, "area_per_molecule_Å²": 21.7, "molecules_in_the_cell": 2, "k_points": "5×9", "energy_of_the_equation_per_molecule_eV": {"rev-vdW-DF2": -2.92, "r²SCAN+rVV10": -3.12, "optB88-vdW": -3.27, "BEEF-vdW": -2.27}, "energy_per_area_in_rev-vdW-DF2_eV_per_nm²": -13.4, "change_of_work_function_eV": {"rev-vdW-DF2": -1.73, "r²SCAN+rVV10": -1.67, "optB88-vdW": -1.7, "BEEF-vdW": -1.54}, "work_function_of_the_clean_slab_eV": {"rev-vdW-DF2": 5.46, "r²SCAN+rVV10": 5.25, "optB88-vdW": 5.47, "BEEF-vdW": 5.36}, "tilt_of_each_tail_degrees": [37, 37], "thickness_Å": 14.2, "gauche_bonds_within_the_cell's_tails": 0, "each_molecule's_bonds_to_the_face_Å": ["S–Rh 2.29, S–Rh 2.31, S–Rh 2.81", "S–Rh 2.29, S–Rh 2.29"], "packings_relaxed_with_the_potential": 80, "DFT's_other_packings_above_it_eV_per_molecule": [0.15, 0.16]}, {"molecules_per_nm²": 4.02, "area_per_molecule_Å²": 24.9, "molecules_in_the_cell": 1, "k_points": "9×9", "energy_of_the_equation_per_molecule_eV": {"rev-vdW-DF2": -2.96, "r²SCAN+rVV10": -3.18, "optB88-vdW": -3.31, "BEEF-vdW": -2.28}, "energy_per_area_in_rev-vdW-DF2_eV_per_nm²": -11.9, "change_of_work_function_eV": {"rev-vdW-DF2": -1.62, "r²SCAN+rVV10": -1.56, "optB88-vdW": -1.58, "BEEF-vdW": -1.44}, "work_function_of_the_clean_slab_eV": {"rev-vdW-DF2": 5.47, "r²SCAN+rVV10": 5.24, "optB88-vdW": 5.46, "BEEF-vdW": 5.36}, "tilt_of_each_tail_degrees": [46], "thickness_Å": 12.5, "gauche_bonds_within_the_cell's_tails": 0, "each_molecule's_bonds_to_the_face_Å": ["S–Rh 2.29, S–Rh 2.29, S–Rh 2.91"], "packings_relaxed_with_the_potential": 58, "DFT's_other_packings_above_it_eV_per_molecule": [0.03, 0.03]}], "between_the_densities": {"molecules_per_nm²_with_the_lowest_energy_per_molecule": {"rev-vdW-DF2": 4.02, "r²SCAN+rVV10": 4.02, "optB88-vdW": 4.02, "BEEF-vdW": 5.36}, "one_density_is_within_0.05_eV_of_the_lowest_in_every_method": true, "energy_of_each_added_molecule_eV": {"from 4.02 to 4.60 per nm²": {"rev-vdW-DF2": -2.6, "r²SCAN+rVV10": -2.7, "optB88-vdW": -2.9, "BEEF-vdW": -2.2}, "from 4.60 to 5.36 per nm²": {"rev-vdW-DF2": -1.8, "r²SCAN+rVV10": -1.6, "optB88-vdW": -2.0, "BEEF-vdW": -2.5}}, "note": "An added molecule's energy is a small difference between two layers, which magnifies their errors several times."}, "structure_of_one_layer": {"molecules_per_nm²": 4.6, "cell_Å": [[-6.696, -6.959, 0.0], [4.018, -2.32, 0.0], [0.0, 0.0, 42.0]], "atoms_Å": ["Rh 2.68 -3.09 1.00 held", "Rh 0.00 -1.55 3.19 held", "Rh 1.35 -2.32 5.37", "Rh 2.71 -3.12 7.49", "Rh 0.00 -3.09 1.00 held", "Rh 1.34 -3.87 3.19 held", "Rh -1.33 -2.32 5.37", "Rh -0.02 -3.10 7.62", "Rh -2.68 -7.73 1.00 held", "Rh -5.36 -6.19 3.19 held", "Rh -4.02 -6.97 5.35", "Rh -2.68 -7.71 7.60", "Rh 1.34 -0.77 1.00 held", "Rh 2.68 -1.55 3.19 held", "Rh 0.01 -0.00 5.38", "Rh 1.34 -0.78 7.64", "Rh -1.34 -5.41 1.00 held", "Rh 0.00 -6.19 3.19 held", "Rh -2.68 -4.63 5.36", "Rh -1.38 -5.41 7.50", "Rh -4.02 -5.41 1.00 held", "Rh -2.68 -6.19 3.19 held", "Rh -1.34 -6.96 5.36", "Rh -4.04 -5.38 7.52", "Rh -2.68 -3.09 1.00 held", "Rh -1.34 -3.87 3.19 held", "Rh 0.01 -4.64 5.35", "Rh -2.72 -3.11 7.62", "S -3.98 -7.42 9.46", "C -3.67 -8.85 10.60", "C -4.71 -8.94 11.71", "C -4.41 -10.12 12.64", "C -5.49 -10.33 13.70", "C -5.19 -11.49 14.65", "C -6.26 -11.70 15.72", "C -5.96 -12.85 16.68", "C -7.02 -13.03 17.76", "C -6.71 -14.18 18.73", "C -7.75 -14.33 19.84", "C -7.46 -15.50 20.78", "C -8.50 -15.65 21.89", "H -2.65 -8.67 11.00", "H -3.63 -9.78 10.00", "H -5.71 -9.07 11.25", "H -4.73 -8.00 12.29", "H -4.30 -11.04 12.03", "H -3.43 -9.96 13.14", "H -5.61 -9.40 14.29", "H -6.47 -10.50 13.20", "H -5.07 -12.43 14.06", "H -4.21 -11.32 15.14", "H -7.24 -11.88 15.23", "H -6.38 -10.76 16.30", "H -4.97 -12.68 17.15", "H -5.86 -13.79 16.10", "H -7.11 -12.08 18.34", "H -8.01 -13.20 17.29", "H -5.71 -14.02 19.17", "H -6.65 -15.12 18.15", "H -8.75 -14.45 19.40", "H -7.79 -13.39 20.43", "H -6.45 -15.38 21.22", "H -7.42 -16.43 20.18", "H -9.51 -15.78 21.48", "H -8.52 -14.75 22.53", "H -8.28 -16.52 22.54", "S 0.70 -4.24 9.48", "C -0.76 -4.86 10.45", "C -0.39 -5.98 11.40", "C -1.50 -6.20 12.44", "C -1.21 -7.33 13.42", "C -2.28 -7.48 14.50", "C -2.01 -8.62 15.48", "C -3.09 -8.78 16.55", "C -2.82 -9.92 17.53", "C -3.91 -10.08 18.59", "C -3.65 -11.21 19.58", "C -4.74 -11.35 20.64", "C -4.47 -12.48 21.64", "H -1.59 -5.16 9.77", "H -1.11 -3.96 10.99", "H 0.55 -5.75 11.92", "H -0.22 -6.91 10.82", "H -1.65 -5.25 13.00", "H -2.46 -6.39 11.91", "H -1.12 -8.28 12.86", "H -0.23 -7.16 13.89", "H -2.36 -6.52 15.07", "H -3.27 -7.63 14.03", "H -1.03 -8.46 15.97", "H -1.91 -9.57 14.92", "H -4.07 -8.93 16.06", "H -3.19 -7.83 17.11", "H -2.72 -10.87 16.96", "H -1.85 -9.76 18.02", "H -4.89 -10.24 18.09", "H -4.01 -9.13 19.15", "H -2.68 -11.06 20.07", "H -3.56 -12.17 19.02", "H -5.72 -11.52 20.14", "H -4.84 -10.39 21.18", "H -3.53 -12.30 22.18", "H -4.38 -13.45 21.13", "H -5.28 -12.56 22.38"]}, "run_times": ["rev-vdW-DF2 relaxation of a molecule in VASP, with the learned potential PET-MAD-S choosing the steps, 2 runs (39 atoms): 254 to 431 s each on 32 vCPUs (AMD EPYC).", "single points of a molecule in VASP, in rev-vdW-DF2, optB88-vdW, BEEF-vdW (39 atoms): 370 s on 32 vCPUs (AMD EPYC).", "single points of a molecule in VASP, in r²SCAN+rVV10 (39 atoms): 375 s on 32 vCPUs (AMD EPYC).", "rev-vdW-DF2 relaxation of a molecule in VASP, with the learned potential PET-MAD-S choosing the steps (2 atoms): 160 s on 8 vCPUs (AMD EPYC).", "single points of a molecule in VASP, in rev-vdW-DF2, optB88-vdW, BEEF-vdW (2 atoms): 206 s on 8 vCPUs (AMD EPYC).", "single points of a molecule in VASP, in r²SCAN+rVV10 (2 atoms): 183 s on 8 vCPUs (AMD EPYC).", "search over packings with the learned potential PET-MAD-S and D3, 2 runs (50 to 54 atoms): 213 to 306 s each on 16 vCPUs (AMD EPYC, Intel Xeon).", "rev-vdW-DF2 relaxation in VASP, with the learned potential PET-MAD-S choosing the steps, 10 runs (12 to 50 atoms): 943 to 4,140 s each on 16 vCPUs (AMD EPYC, Intel Xeon).", "single points in VASP, in rev-vdW-DF2, optB88-vdW, BEEF-vdW, 5 runs (12 to 50 atoms): 2,580 to 6,991 s each on 16 vCPUs (AMD EPYC, Intel Xeon).", "single points in VASP, in r²SCAN+rVV10, 6 runs (12 to 104 atoms): 3,067 to 14,069 s each on 32 vCPUs (AMD EPYC, Intel Xeon).", "single points in VASP, in rev-vdW-DF2, with spin (50 atoms): 1,773 s on 16 vCPUs (Intel Xeon).", "search over packings with the learned potential PET-MAD-S and D3 (104 atoms): 490 s on 32 vCPUs (Intel Xeon).", "rev-vdW-DF2 relaxation in VASP, with the learned potential PET-MAD-S choosing the steps, 6 runs (54 to 104 atoms): 1,441 to 8,563 s each on 32 vCPUs (AMD EPYC).", "single points in VASP, in rev-vdW-DF2, optB88-vdW, BEEF-vdW, 3 runs (54 to 104 atoms): 2,567 to 5,404 s each on 32 vCPUs (AMD EPYC).", "single points in VASP, in rev-vdW-DF2, with spin, 2 runs (54 to 104 atoms): 1,345 to 2,807 s each on 32 vCPUs (AMD EPYC)."]}